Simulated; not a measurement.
{"series": "Pairs of C on a site of Si with a defect on a site of C in 4H-SiC, at the charge +1", "what_changes": "the partner", "about": "These values are gathered from the members' own records, and the series may have further members that aren't given here. A pair of members is compared in the methods that have both. The methods disagree on it if two put it in opposite orders, each by more than any stated margin, and it's otherwise too close to tell if one is within that margin. Signs are counted likewise. A percentage is null where the mean size is within the margin. Agreement between methods doesn't show that they're right.", "quantities": [{"quantity": "the relaxation volume with the Fermi level tied to the conduction band's edge, in Å³", "methods_and_checks": ["Plane-wave PAW DFT, from supercells' stresses, with each method on its own lattice. Against measurements, and as a share of their mean size, HSE06 missed the volumes of 12 dopants in Si, Ge, GaAs and diamond by 20% on average, the pressure shifts of 16 levels in Si, Ge, GaAs and InP by 19%, and the traceless dipoles of 6 defects in Si and diamond by 26%, with every clear sign right. Most of those levels' shifts are largely the band's own. No other host was checked, and so no oxide or nitride."], "members": [{"member": "Cl on a site of C", "HSE06": 1.7, "DD-r²SCAN": 2.0, "r²SCAN": 2.3}, {"member": "F on a site of C", "HSE06": -2.4, "DD-r²SCAN": -2.1, "r²SCAN": -2.2}, {"member": "N on a site of C", "HSE06": -8.3, "DD-r²SCAN": -8.2, "r²SCAN": -8.1}, {"member": "O on a site of C", "HSE06": -7.7, "DD-r²SCAN": -7.5, "r²SCAN": -7.5}, {"member": "S on a site of C", "HSE06": 1.9, "DD-r²SCAN": 2.4, "r²SCAN": 2.4}, {"member": "Si on a site of C", "HSE06": 3.8, "DD-r²SCAN": 4.2, "r²SCAN": 4.5}], "agreement": {"margin": 0.7, "all methods": {"on_each_member's_sign": {"agree": 6, "disagree": 0}, "on_each_pair's_order": {"agree": 13, "disagree": 0, "too_close_to_tell": 2}}, "DD-r²SCAN against HSE06": {"on_each_member's_sign": {"agree": 6, "disagree": 0}, "on_each_pair's_order": {"agree": 13, "disagree": 0, "too_close_to_tell": 2}, "mean_difference": 0.3, "mean_absolute_difference_as_percent_of_the_mean_size": 7.0, "mean_absolute_difference_in_changes_between_members_as_percent_of_their_mean_size": 2.8}, "r²SCAN against HSE06": {"on_each_member's_sign": {"agree": 6, "disagree": 0}, "on_each_pair's_order": {"agree": 13, "disagree": 0, "too_close_to_tell": 2}, "mean_difference": 0.4, "mean_absolute_difference_as_percent_of_the_mean_size": 9.3, "mean_absolute_difference_in_changes_between_members_as_percent_of_their_mean_size": 4.3}}}]}